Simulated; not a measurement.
{"material": "P4₂/mnm IrO₂(101) on C2/m MgV₂O₆(001)", "family": "metals on semiconductors and insulators", "design": {"substrate": "MgV2O6", "film": "IrO2", "fit": 1}, "method": "One abrupt interface between two stoichiometric slabs in vacuum, at 0 K, with the film strained to the substrate. Each crystal was relaxed beforehand in r²SCAN+rVV10 in VASP. The learned potential PET-MAD ranked its faces and endings, and with D3 chose the arrangement, and but for a ferromagnet set the film's thinning and inner displacements and each slab's far face, which DFT holds as they are. r²SCAN+rVV10 in our DFT code (PAW, 480 eV, dipole correction) relaxed up to 6 Å on each side of the interface, and the same atoms of each slab alone, for up to three pairs of endings. The values are those of the pair with the highest work of separation less what its two cuts cost in the potential. Band edges are those of the unstrained bulk crystals in HSE06, plus any spin–orbit shift from r²SCAN in VASP, lined up by the atoms' potentials in each slab's middle, and followed to the interface along any field there.", "check_against_measurements": {"summary": "The barriers were compared with published measurements on 249 pairs, whatever face was measured and with a pair's two barriers related by its measured gap, and were 0.45 eV off for electrons and 0.53 for holes (root mean square), with the largest misses on wide gaps. Their differences between two substrates under one metal beat predicting none, though for electrons only narrowly without the gaps of over 5 eV, but those between two metals on one substrate didn't: they were 0.44 eV off against 0.38, though 70% of those measured at 0.2 eV or more had the right sign. The works were compared with those of 62 pairs, mostly from liquid drops on ceramics or glass and then raised by 28% (the median by which the solid metals' calculated surface energies exceed their liquids' measured surface tensions), and were 0.76 J/m² too high on average, most of all on nitrides, SiC and diamond, and their differences were worse than predicting none (1.04 against 0.54 J/m²). The dipole is unchecked. Where two metals' barriers were calculated to differ by 0.65 eV or more, the measured difference was typically a third of that, so a ranking of metals is the calculation's, and may not hold in real contacts. The 25 electron barriers that were calculated at 0.6 eV or less, with 1.5 eV or more for holes, were 0.5 eV too low on average. About a fifth of the library was added after this comparison: most of its magnets, ordered alloys and semimetals, every crystal of over 24 atoms, and those with Pr, Nd or a noble gas. Eleven electron barriers with those metals, seven of them Cr's, were then 0.77 eV off, or 0.43 without Cr on BN, which was 2.2 eV too low. Three more were stopped unfinished.", "properties": {"electron barrier": {"bar": "missed, with an error in a change of substrate of 0.63 eV, against a bar of 0.40 and 1.31 for predicting no change", "least_change_taken_as_resolved": "0.65 eV"}, "hole barrier": {"bar": "missed, with an error in a change of substrate of 0.80 eV, against a bar of 0.40 and 1.71 for predicting no change", "least_change_taken_as_resolved": "0.8 eV"}}, "failed": {"a barrier's change between two metals on one substrate": "an error of 0.44 eV, against a bar of 0.40 and 0.38 for predicting no change", "work of separation": "an error in a change of 1.04 J/m², against a bar of 0.45 and 0.54 for predicting no change"}}, "warnings": ["Nothing tests whether the two crystals would react, or whether this interface could be grown. Other faces, endings or oxygen contents can give very different values."], "caution": "Some of these results are doubtful; see the notes after them.", "substrate": {"formula": "MgV2O6", "space_group": "C2/m", "lattice_lengths_A": [9.242, 3.469, 6.634], "face": "(001)", "cells_in_the_ending": 1, "outer_planes_before_relaxing": "O, V at 0.5 Å, O at 0.9 Å, O at 2.0 Å", "hse06_gap_eV": 3.98, "spin_orbit_coupling_included": false, "bare_ionisation_energy_eV": 8.02, "bare_electron_affinity_eV": 4.04}, "film": {"formula": "IrO2", "space_group": "P4_2/mnm", "lattice_lengths_A": [4.47, 4.47, 3.159], "face": "(101)", "cells_in_the_ending": 1, "outer_planes_before_relaxing": "O₂, Ir₂ at 0.8 Å, O₂ at 1.6 Å, O₂ at 2.6 Å", "bare_work_function_eV": 5.33}, "fit": "2 cells of IrO₂(101) on 3 of MgV₂O₆(001), with [11-1] along [1-30], in 48.1 Å² and 141 atoms; the film is strained by +3.4% and −4.9% in the plane and +0.6% along its normal", "values": {"electron_barrier_eV": 0.51, "hole_barrier_eV": 3.47, "work_of_separation_J_per_m2": 1.63, "shortest_distance_across_A": 1.91, "interface_dipole_eV": 0.78}, "standard_errors": {}, "definitions": {"electron_barrier_eV": "The substrate's conduction edge less the Fermi level.", "hole_barrier_eV": "The Fermi level less the substrate's valence edge.", "work_of_separation_J_per_m2": "The energy to part the interface into two relaxed slabs, with the film still strained.", "shortest_distance_across_A": "The shortest distance between an atom of the substrate and one of the film.", "interface_dipole_eV": "How far joining raises the film's levels against the substrate's, from where a common vacuum level puts them."}, "search": ["the learned potential PET-MAD, with D3's dispersion, relaxed 32 placings, and has a work of separation of 1.73 J/m² for this one", "MgV₂O₆ ends, before relaxing and in one cell of its face, in O, V at 0.5 Å, O at 0.9 Å, O at 2.0 Å", "IrO₂ ends, before relaxing and in one cell of its face, in O₂, Ir₂ at 0.8 Å, O₂ at 1.6 Å, O₂ at 2.6 Å"], "other_endings": [], "bonding": "shortest distance across 1.91 Å (O–V, the film's atom first); contacts within 1.17 times their covalent radii and 0.7 Å of both atoms' shortest: O–V 4.2 per nm² at 1.91–2.01 Å, Ir–O 8.3 per nm² at 1.95–2.13 Å", "structure": {"cell_A": [[5.203, 4.621, 0.0], [-5.203, 4.621, 0.0], [0.0, 0.0, 44.8]], "symbols": "O V O O Mg O O V O O V O O Mg O O V O O V O O Mg O O V O O V O O Mg O O V O O V O O Mg O O V O O V O O Mg O O V O O V O O Mg O O V O O V O O Mg O O V O O V O O Mg O O V O O O Ir Ir O O O O Ir Ir O O O O Ir Ir O O O O Ir Ir O O O O Ir Ir O O O O Ir Ir O O O O Ir Ir O O O O Ir Ir O O O O Ir Ir O O O O Ir Ir O O", "substrate_atoms": 81, "positions_from_the_learned_potential_A": [[0.0, 5.67, 6.81], [1.74, 5.91, 7.46], [1.74, 7.46, 7.94], [1.74, 4.99, 8.86], [-3.47, 3.94, 9.62], [0.0, 7.42, 10.33], [0.0, 4.98, 11.37], [0.0, 6.6, 11.77], [1.73, 6.85, 12.32], [-0.0, 8.28, 13.07], [-3.47, 3.93, 13.6], [-0.0, 5.56, 14.0], [-3.47, 3.1, 15.06], [0.0, 6.58, 15.73], [1.73, 5.45, 16.4], [0.0, 7.61, 17.47], [0.0, 9.24, 17.86], [0.0, 4.88, 18.39], [1.73, 6.32, 19.14], [-0.0, 6.58, 19.66], [0.0, 8.19, 20.12], [0.07, 5.75, 21.11], [-1.62, 4.59, 21.92], [-3.33, 3.99, 23.21], [1.95, 6.88, 25.13], [-3.69, 3.83, 24.82], [-0.38, 7.84, 24.98], [-3.47, 5.67, 6.81], [-1.73, 5.91, 7.46], [-1.73, 7.46, 7.94], [-1.73, 4.99, 8.86], [3.47, 3.94, 9.62], [1.74, 2.8, 10.33], [-3.47, 4.98, 11.37], [1.74, 1.97, 11.77], [-1.73, 6.85, 12.32], [1.73, 3.66, 13.07], [3.47, 3.93, 13.6], [-3.47, 5.56, 14.0], [3.47, 3.1, 15.06], [1.73, 1.96, 15.73], [-1.73, 5.45, 16.4], [1.73, 2.99, 17.47], [1.73, 4.62, 17.86], [-3.47, 4.88, 18.39], [-1.73, 6.32, 19.14], [1.74, 1.92, 19.68], [1.74, 3.54, 20.05], [-3.46, 5.71, 21.14], [-0.09, 0.1, 21.73], [3.27, 3.67, 22.67], [-1.32, 5.83, 23.43], [-1.73, 7.29, 23.99], [1.9, 2.43, 24.91], [3.47, 5.67, 6.81], [0.0, 1.29, 7.46], [0.0, 2.84, 7.94], [0.0, 0.37, 8.86], [-0.0, 3.94, 9.62], [-1.73, 2.8, 10.33], [3.47, 4.98, 11.37], [-1.73, 1.97, 11.77], [0.0, 2.22, 12.32], [-1.73, 3.66, 13.07], [0.0, 3.93, 13.6], [3.47, 5.56, 14.0], [0.0, 3.1, 15.06], [-1.73, 1.96, 15.73], [0.0, 0.83, 16.4], [-1.73, 2.99, 17.47], [-1.73, 4.62, 17.86], [3.47, 4.88, 18.39], [-0.0, 1.7, 19.14], [-1.74, 1.98, 19.66], [-1.73, 3.57, 20.16], [3.39, 5.75, 21.11], [1.72, 4.61, 21.7], [0.22, 3.67, 22.69], [-0.19, 1.08, 23.39], [0.28, 2.54, 23.96], [-0.78, 2.96, 25.17], [0.35, 2.35, 37.99], [2.96, 3.02, 37.99], [1.4, 3.73, 37.2], [-1.2, 6.25, 37.21], [-2.86, 5.31, 36.47], [4.95, 4.68, 36.46], [-1.46, 6.94, 35.39], [1.14, 3.05, 35.39], [-0.51, 8.48, 34.66], [-3.11, 6.14, 34.66], [0.47, 0.7, 33.86], [-2.13, 4.67, 33.86], [1.86, 2.39, 32.86], [-0.76, 7.59, 32.86], [2.88, 3.84, 32.05], [0.28, 1.53, 32.06], [-1.33, 5.31, 31.26], [-3.92, 4.7, 31.25], [0.06, 2.36, 30.26], [2.66, 3.01, 30.26], [1.04, 3.83, 29.48], [-1.54, 6.17, 29.46], [-3.16, 5.35, 28.64], [4.63, 4.66, 28.68], [-1.74, 7.05, 27.67], [0.84, 3.01, 27.66], [-0.75, 3.87, 26.89], [-3.31, 6.19, 26.85], [0.47, 0.54, 25.98], [-2.4, 4.67, 26.0], [0.35, 6.97, 37.99], [-2.25, 3.02, 37.99], [-3.8, 3.73, 37.2], [-1.2, 1.63, 37.21], [2.34, 5.31, 36.47], [-0.26, 4.68, 36.46], [-1.46, 2.32, 35.39], [1.14, 7.67, 35.39], [-0.51, 3.85, 34.66], [2.09, 6.14, 34.66], [0.47, 5.32, 33.86], [3.07, 4.67, 33.86], [1.86, 7.01, 32.86], [-0.76, 2.96, 32.86], [-2.32, 3.84, 32.05], [0.28, 6.15, 32.06], [3.88, 5.3, 31.27], [1.28, 4.69, 31.27], [0.08, 7.0, 30.26], [-2.53, 3.01, 30.25], [-4.13, 3.85, 29.45], [-1.55, 1.52, 29.47], [2.03, 5.3, 28.7], [-0.58, 4.67, 28.69], [-1.76, 2.35, 27.66], [0.88, 7.6, 27.65], [-0.7, 8.51, 26.88], [1.87, 6.03, 26.89], [0.25, 5.28, 26.18], [2.93, 4.68, 26.13]], "relaxed_positions_A": [[0.0, 5.67, 6.81], [1.74, 5.91, 7.46], [1.74, 7.46, 7.94], [1.74, 4.99, 8.86], [-3.47, 3.94, 9.62], [0.0, 7.42, 10.33], [0.0, 4.98, 11.37], [0.0, 6.6, 11.77], [1.73, 6.85, 12.32], [0.0, 8.28, 13.07], [-3.47, 3.93, 13.6], [0.0, 5.56, 14.0], [-3.47, 3.1, 15.06], [0.0, 6.58, 15.73], [1.73, 5.45, 16.4], [0.0, 7.61, 17.47], [0.0, 9.24, 17.86], [0.0, 4.88, 18.39], [1.73, 6.32, 19.14], [0.0, 6.58, 19.68], [0.01, 8.2, 20.12], [0.07, 5.75, 21.12], [-1.63, 4.55, 21.98], [-3.36, 3.99, 23.17], [1.97, 6.89, 25.1], [-3.69, 3.84, 24.82], [-0.37, 7.83, 24.96], [-3.47, 5.67, 6.81], [-1.73, 5.91, 7.46], [-1.73, 7.46, 7.94], [-1.73, 4.99, 8.86], [3.47, 3.94, 9.62], [1.74, 2.8, 10.33], [-3.47, 4.98, 11.37], [1.74, 1.97, 11.77], [-1.73, 6.85, 12.32], [1.73, 3.66, 13.07], [3.47, 3.93, 13.6], [-3.47, 5.56, 14.0], [3.47, 3.1, 15.06], [1.73, 1.96, 15.73], [-1.73, 5.45, 16.4], [1.73, 2.99, 17.47], [1.73, 4.62, 17.86], [-3.47, 4.88, 18.39], [-1.73, 6.32, 19.14], [1.74, 1.93, 19.7], [1.74, 3.56, 20.05], [-3.47, 5.73, 21.14], [-0.08, 0.02, 21.79], [3.3, 3.64, 22.66], [-1.32, 5.82, 23.45], [-1.73, 7.28, 24.02], [1.88, 2.45, 24.89], [3.47, 5.67, 6.81], [0.0, 1.29, 7.46], [0.0, 2.84, 7.94], [0.0, 0.37, 8.86], [-0.0, 3.94, 9.62], [-1.73, 2.8, 10.33], [3.47, 4.98, 11.37], [-1.73, 1.97, 11.77], [0.0, 2.22, 12.32], [-1.73, 3.66, 13.07], [0.0, 3.93, 13.6], [3.47, 5.56, 14.0], [0.0, 3.1, 15.06], [-1.73, 1.96, 15.73], [0.0, 0.83, 16.4], [-1.73, 2.99, 17.47], [-1.73, 4.62, 17.86], [3.47, 4.88, 18.39], [0.0, 1.7, 19.14], [-1.74, 1.98, 19.68], [-1.74, 3.57, 20.17], [3.39, 5.74, 21.11], [1.73, 4.58, 21.74], [0.2, 3.66, 22.68], [-0.23, 1.08, 23.38], [0.26, 2.53, 23.97], [-0.79, 2.92, 25.18], [0.34, 2.36, 37.97], [2.94, 3.03, 37.97], [1.39, 3.74, 37.19], [-1.21, 6.26, 37.19], [-2.87, 5.32, 36.45], [4.93, 4.68, 36.45], [-1.47, 6.95, 35.37], [1.13, 3.05, 35.37], [-0.52, 8.48, 34.64], [-3.12, 6.14, 34.64], [0.46, 0.71, 33.84], [-2.14, 4.67, 33.84], [1.85, 2.4, 32.84], [-0.77, 7.59, 32.85], [2.87, 3.85, 32.04], [0.27, 1.54, 32.04], [-1.33, 5.31, 31.23], [-3.92, 4.71, 31.23], [0.05, 2.37, 30.25], [2.65, 3.01, 30.26], [1.05, 3.84, 29.47], [-1.55, 6.18, 29.45], [-3.15, 5.34, 28.62], [4.64, 4.67, 28.67], [-1.74, 7.07, 27.69], [0.86, 3.02, 27.67], [-0.74, 3.86, 26.88], [-3.3, 6.18, 26.83], [0.49, 0.53, 25.95], [-2.38, 4.65, 25.97], [0.34, 6.98, 37.97], [-2.26, 3.03, 37.97], [-3.81, 3.74, 37.19], [-1.21, 1.64, 37.19], [2.33, 5.32, 36.45], [-0.27, 4.68, 36.45], [-1.47, 2.32, 35.37], [1.13, 7.67, 35.37], [-0.52, 3.86, 34.64], [2.08, 6.14, 34.64], [0.46, 5.33, 33.84], [3.06, 4.67, 33.84], [1.85, 7.02, 32.84], [-0.77, 2.97, 32.85], [-2.34, 3.85, 32.04], [0.27, 6.16, 32.04], [3.87, 5.31, 31.25], [1.27, 4.69, 31.25], [0.06, 7.01, 30.26], [-2.54, 3.01, 30.25], [-4.14, 3.85, 29.44], [-1.55, 1.53, 29.45], [2.04, 5.3, 28.69], [-0.57, 4.69, 28.67], [-1.76, 2.36, 27.65], [0.86, 7.59, 27.64], [-0.71, 8.52, 26.86], [1.87, 6.04, 26.87], [0.28, 5.25, 26.12], [2.96, 4.71, 26.1]], "largest_force_eV_per_A": 0.037}, "notes_on_the_results": {"known_limit": "The crystals have begun to react or mix, which the values include, where atoms have lost at least half of their shortest bonds to their own crystal and are bonded to the other: 1 O of MgV₂O₆ (from V to Ir). Against measurements of liquid metals on crystals with a gap, this method's works of separation did worse than predicting no change. They are those of ideal, clean faces, and can be many times the measured ones, above all on diamond, SiC and nitrides. Our DFT code often warns that a k-mesh, which is shifted off Γ, lacks the crystal's symmetry. For 107 bulk crystals with that warning, the HSE06 gaps were within 0.1 eV of VASP's. Its effect on the slabs is untested.", "warnings": ["The interface has rearranged, moving an atom of O in MgV₂O₆ by 2.0 Å. The work includes that, and another search could end elsewhere."]}, "run_times": ["structure search with the learned potential PET-MAD and D3 (141 atoms): 323 s on 16 vCPUs (AMD EPYC).", "r²SCAN+rVV10 potentials and edges of a bulk crystal in our DFT code (9 atoms): 6 s on 16 vCPUs (AMD EPYC).", "HSE06 band edges of a bulk crystal in our DFT code (9 atoms): 11 s on 16 vCPUs (Intel Xeon).", "r²SCAN+rVV10 relaxation of a slab in our DFT code, 3 runs (60 to 141 atoms): 32 to 161 s each on 16 vCPUs (AMD EPYC, Intel Xeon).", "r²SCAN+rVV10 single point of a slab in our DFT code (141 atoms): 158 s on 60 vCPUs (AMD EPYC).", "r²SCAN+rVV10 single point of a slab in our DFT code, 2 runs (60 to 81 atoms): 47 to 59 s each on 16 vCPUs (AMD EPYC, Intel Xeon)."]}